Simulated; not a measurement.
{"series": "Adsorption of the carboxylic acids, RCOOH, on amorphous Si₂N₂O with 1.7 NH₂, 3.4 OH and 3.4 NH per nm²", "what_changes": "the group R", "about": "These values are gathered from the members' own records, and the series may have further members that aren't given here. A pair of members is compared in the methods that have both. The methods disagree on it if two put it in opposite orders, each by more than any stated margin, and it's otherwise too close to tell if one is within that margin. Signs are counted likewise. A percentage is null where the mean size is within the margin. Agreement between methods doesn't show that they're right.", "quantities": [{"quantity": "adsorption energy, in eV", "methods_and_checks": ["Plane-wave PAW DFT, with one adsorbate in a periodic slab's cell. A learned potential proposed the poses, r²SCAN+rVV10 relaxed the best, and the other functionals took its lowest structure, which they relaxed again on metals and left as it was elsewhere, so another form may be lower in them. Each value is for the lowest structure found in which the adsorbate stays whole, counted from the clean slab and the free adsorbate, and is negative for binding. A member that reacted in every start, or in effect in its lowest structure, is missing. Reactions weren't searched for and no barrier was calculated, so a member with no remark on a lower product may be only metastable too. Members can also differ in their cell, as each one's coverage shows, and unlike surfaces in their slab's thickness and in how fully they're ended."], "members": [{"member": "HCOOH", "note": "0.8 per nm²; hydrogen-bonded; counted from a metastable form of the clean slab; its class is unchecked against measurements", "r²SCAN+rVV10": -0.96, "rev-vdW-DF2": -0.9, "RPBE-D3": -0.84, "HSE06-D3": -0.93, "ωB97M-V": -0.87}, {"member": "AcOH", "note": "0.8 per nm²; hydrogen-bonded; counted from a metastable form of the clean slab; its class is unchecked against measurements", "r²SCAN+rVV10": -1.05, "rev-vdW-DF2": -0.97, "RPBE-D3": -0.92, "HSE06-D3": -1.03, "ωB97M-V": -0.97}, {"member": "EtCOOH", "note": "0.8 per nm²; hydrogen-bonded; counted from a metastable form of the clean slab; its class is unchecked against measurements", "r²SCAN+rVV10": -0.99, "rev-vdW-DF2": -0.9, "RPBE-D3": -0.87, "HSE06-D3": -0.98, "ωB97M-V": -0.95}, {"member": "tBuCOOH", "note": "0.8 per nm²; hydrogen-bonded; counted from a metastable form of the clean slab; its class is unchecked against measurements", "r²SCAN+rVV10": -1.15, "rev-vdW-DF2": -1.05, "RPBE-D3": -1.02, "HSE06-D3": -1.14, "ωB97M-V": -1.1}, {"member": "CF3COOH", "note": "0.8 per nm²; hydrogen-bonded; counted from a metastable form of the clean slab; the search also met a lower product of a reaction, at -1.39 eV in r²SCAN+rVV10; its class is unchecked against measurements", "r²SCAN+rVV10": -1.06, "rev-vdW-DF2": -0.92, "RPBE-D3": -0.77, "HSE06-D3": -0.99, "ωB97M-V": -0.99}], "agreement": {"margin": 0.05, "all methods": {"on_each_member's_sign": {"agree": 5, "disagree": 0}, "on_each_pair's_order": {"agree": 5, "disagree": 2, "too_close_to_tell": 3}}, "rev-vdW-DF2 against r²SCAN+rVV10": {"on_each_member's_sign": {"agree": 5, "disagree": 0}, "on_each_pair's_order": {"agree": 6, "disagree": 0, "too_close_to_tell": 4}, "mean_difference": 0.094, "mean_absolute_difference_as_percent_of_the_mean_size": 9.0, "mean_absolute_difference_in_changes_between_members_as_percent_of_their_mean_size": 40.0}, "RPBE-D3 against r²SCAN+rVV10": {"on_each_member's_sign": {"agree": 5, "disagree": 0}, "on_each_pair's_order": {"agree": 5, "disagree": 2, "too_close_to_tell": 3}, "mean_difference": 0.158, "mean_absolute_difference_as_percent_of_the_mean_size": 15.2, "mean_absolute_difference_in_changes_between_members_as_percent_of_their_mean_size": 77.8}, "HSE06-D3 against r²SCAN+rVV10": {"on_each_member's_sign": {"agree": 5, "disagree": 0}, "on_each_pair's_order": {"agree": 6, "disagree": 0, "too_close_to_tell": 4}, "mean_difference": 0.028, "mean_absolute_difference_as_percent_of_the_mean_size": 2.7, "mean_absolute_difference_in_changes_between_members_as_percent_of_their_mean_size": 31.1}, "ωB97M-V against r²SCAN+rVV10": {"on_each_member's_sign": {"agree": 5, "disagree": 0}, "on_each_pair's_order": {"agree": 6, "disagree": 0, "too_close_to_tell": 4}, "mean_difference": 0.066, "mean_absolute_difference_as_percent_of_the_mean_size": 6.3, "mean_absolute_difference_in_changes_between_members_as_percent_of_their_mean_size": 28.9}}}]}